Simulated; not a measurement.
{"formula": "Ca2Mn2Ge2N", "space_group": "C2/m", "property": "magnetic ground state among collinear orders", "method": {"name": "r²SCAN", "program": "dft", "known_error": "On metals of V to Ni other than oxides and halides in our tests, it told rightly whether a magnet has a net moment or is an antiferromagnet in 82 of 96, made strong magnets' net moments 14% too large on average, and gave moments to 13 of 22 that have no magnetic order. Its competing phases and elements may have used one too. Put on one zero, their energies agreed within 0.13 meV per atom in nine of ten, but about one magnetic run in fifty ended in another state."}, "notes": ["The moments are spins alone, and a site's is that within a sphere whose radius is about 0.4 of its atom's shortest bond.", "r²SCAN can give a metal moments that are too large, or that the real one lacks, and can choose the wrong order."], "caution": "Some of these results are doubtful; see the notes after them.", "values": {"magnetic_order": "antiferromagnetic", "kind_of_order_is_decided_in_this_method": true, "net_moment_μB_per_formula_unit": 0.0, "site_moments_μB": {"Mn": [2.97, -2.97], "Ge": [0.07, -0.07]}, "list_of_orders": [{"order": "the ground state's order (spins opposed in all of the Mn–Mn pairs at 2.98 Å, all at 3.81 Å and all at 5.58 Å)", "energy_meV_per_magnetic_atom": -137}, {"order": "spins opposed in all of the Mn–Mn pairs at 2.98 Å, all at 3.81 Å and none at 5.58 Å", "energy_meV_per_magnetic_atom": -86}, {"order": "spins opposed in none of the Mn–Mn pairs at 2.98 Å, all at 3.81 Å and all at 5.58 Å", "energy_meV_per_magnetic_atom": -79}, {"order": "spins opposed in none of the Mn–Mn pairs at 2.98 Å, all at 3.81 Å and none at 5.58 Å", "energy_meV_per_magnetic_atom": -59}, {"order": "parallel spins", "energy_meV_per_magnetic_atom": 0}]}, "structure": {"cell": {"a": 11.186, "b": 3.876, "c": 7.301, "beta": 128.36}, "sites": [["Ca", "4i", 0.434, 0, 0.7185], ["Mn", "4i", 0.1957, 0, 0.0789], ["Ge", "4i", 0.1413, 0, 0.673], ["N", "2a", 0, 0, 0]], "relaxed_in": "r²SCAN", "starting_structure": "a guess, made by putting other elements into another crystal's structure, and relaxing or resizing it with learned potentials"}, "ground_state": {"method": "r²SCAN", "program": "dft", "energy_above_hull_meV_per_atom": 0}, "notes_on_the_results": {"notes": ["By their coarse meshes of k-points, the list's energies can be several meV off.", "Spins are opposed in all of the Mn–Mn pairs at 2.88 Å and in all at 3.77 Å. The spins form alternating (1 0 −1) layers, 1.7 to 1.9 Å apart. The pairs that N bridges at over 140° are Mn–N–Mn at 3.77 Å (180°), all opposed.", "This is the lowest state found from 12 collinear starts. The list's distances and energies, per Mn, are from rougher runs with fewer k-points, on the structure relaxed from parallel spins. With the two compared states relaxed and with the full k-points, this state lies 213 meV per Mn below parallel spins. The list leaves out further states, from −49 up."]}}